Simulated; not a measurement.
{"property": "local vibrational modes of a defect", "host": "wurtzite AlN", "formula": "AlN", "defect": "B on a site of Al paired with Ge on a site of Al", "symbol": "B_Al–Ge_Al", "charge": "+1", "space_group_of_the_host": "P6_3mc", "series": ["Local modes of B on a site of Al paired with another defect, in wurtzite AlN", "Local modes of B_Al–Ge_Al in wurtzite AlN, by charge", "Local modes of B_Al–Ge_Al(+1) across hosts"], "method": "Every value is calculated by DFT, and not measured, in the plane-wave PAW program VASP 6.6.1, and is in the meta-GGA r²SCAN unless it's under another method's name. The cell has 72 sites, on the lattice of r²SCAN in our DFT code, with one mean-value k-point, a cutoff of 500 eV and the PAW files Al, B_GW, Ge_d and N_GW_new. Its charge has a uniform background, and its forces no correction for that. Each run began with a rough one in PBEsol, from neutral atoms, whose mismatch in charge can set off a BRMIX warning there. The form and spin that it starts from were the lowest at this charge in HSE06, in a search of many sites, shapes and spins in our DFT code, on an earlier build, in which this charge is stable for some Fermi levels. That leaves out states whose carrier spreads into the host's bands. Such a search misses a lower form in about 4% of cases. r²SCAN relaxed that start, and moved the light atom (B#1) by ±0.02 Å along three axes. The other force constants began as the perfect supercell's in r²SCAN, with guessed springs for new bonds. Those that a local mode needs were then calculated, by further moves along it, until at least 95% of it lay along calculated moves. That analysis is by our own code. To compare methods, the screened hybrid HSE06 and the GGAs PBEsol and RPBE were each set to relax the defect in that cell, and to move it there along the highest of those modes, up to three (only the highest of a degenerate set), allowing for a small change in their shape. All keep that one lattice. Each method's own would change its values. There is no dispersion term, spin–orbit coupling, temperature or zero-point expansion of the lattice.", "lab_check": "For modes of heavier atoms, r²SCAN passed a check against 45 measured lines in semiconductors, with none in an oxide. It found no mode for one. Its harmonic values of the rest were 2.0% off on average and 9% at worst, and its changes between defects in one host were 8% off, with the right sign in 269 of the 270 that were over 3%. HSE06 was about 2% off, and PBEsol and RPBE 3 to 4% too low. Over both H and heavier atoms, 45 isotope shifts were 4.6% off. Most of the measured lines were read in abstracts, reviews and tables, and no mode in a gap of the host's bands was among them.", "known_error": "In 95 defects in oxides, nitrides and other crystals with wide gaps, a cell of about twice this size changed local modes by 0.5% on average and 2.6% at most, but for one that relaxed otherwise. A 2×2×2 k-mesh changed those of about 120 defects by 0.2% on average and 3% at most. Harder PAW files at 950 eV changed 115 defects' modes by 0.5% on average and 7% at most. Moving every atom changed three defects' by at most 0.2%. A mode near a band's edge can count as local in one cell and not in another, and one can be missed if it's weakly localised, above all in a gap, or if it lies mostly on a displaced neighbour. Under 1,000 cm⁻¹ HSE06's values, which come from its forces, are now and then rough. ", "definitions": "A local mode here lies outside the perfect crystal's phonon bands (over 1% above their top, or in a gap and 2.5% clear of them), and has at least 30% of its kinetic energy on the light atoms and their neighbours. The defect's other atoms may have modes of their own, which are given apart, and only where they were calculated and lie over 2% above the bands. The point group is that of the atoms within about 3 Å of the defect, to 0.05 Å. Modes that it makes degenerate are given as one, at their mean, since the cell's shape and its k-points can split them, and can lower the point group too. Wavenumbers are harmonic unless they're called anharmonic, and are for each element's commonest isotope. Whether a mode shows in infrared absorption or Raman scattering isn't calculated. A light atom's force constants and own wavenumbers are with every other atom held, along its three principal axes, and aren't lines of a spectrum. Its quartiles are those of the wavenumbers among which its kinetic energy along that axis is shared once all atoms move. Inside the host's bands these are rough, since they rest mostly on the perfect crystal's force constants, and are no sharp lines. A small v is a vacancy.", "notes": ["PBEsol has no value for a mode that may mix strongly with others in that method, or that it found unstable."], "structure_in_r²SCAN": {"shape": "One B lies on a 4-fold site of Al, with 4 N at 1.64 to 1.79 Å. One Ge lies on a 4-fold site of Al, with 4 N at 1.86 to 1.90 Å. Those two atoms are 3.08 Å apart.", "point_group": "Cs", "atoms_Å": {"B#1": "0.000 0.000 0.000", "N#2": "-0.056 -0.032 1.635", "N#3": "-0.050 1.550 -0.564", "N#4": "1.316 -0.823 -0.564", "N#5": "-1.464 -0.848 -0.583", "Ge#6": "-1.574 -0.910 -2.483", "N#7": "-3.127 -0.048 -3.114"}, "largest_force_left_eV/Å": 0.003}, "electrons_in_r²SCAN": {"net_spin_μB": 0, "least_gap_within_one_spin_at_the_k_point_eV": 5.51, "energies_of_other_net_spins_above_it_unrelaxed_eV": {"2 μB": 5.51}}, "top_of_the_host's_phonon_bands_in_r²SCAN": "898 cm⁻¹, from the force constants of a perfect cell of 160 sites. Those lack the long-range field of the longest longitudinal optical waves, which may lie higher, or in a gap. Without that field a gap among the optical bands can also close, and a mode in it then isn't listed.", "local_modes": [{"r²SCAN_wavenumber_cm⁻¹": 608, "degeneracy": 1, "lies": "in the gap between the host's phonon bands, from 577 to 623 cm⁻¹", "motion": "It's mostly a motion of other atoms, with under a tenth of its kinetic energy on B#1.", "shares_of_its_kinetic_energy": {"N#3": 0.13, "N#2": 0.12, "B#1": 0.1, "N#7": 0.09, "N#4": 0.09, "N#5": 0.02}, "moves_for_a_longest_of_1": {"B#1": "0.20 0.36 -0.86", "N#2": "0.31 0.52 0.76", "N#3": "0.49 -0.74 -0.47", "N#4": "-0.74 0.06 -0.31", "N#5": "-0.10 0.34 0.17", "N#7": "-0.17 0.10 0.79"}, "changes_of_bonds_with_those_moves": {"B#1–N#2": 1.61, "B#1–N#3": -1.17, "B#1–N#4": -0.79}, "isotopes_in_r²SCAN": [{"change": "¹⁰B in place of ¹¹B at B#1", "no_value": "It then mixes with other modes, or no longer counts as local."}], "by_method_cm⁻¹": {"r²SCAN": 608, "HSE06": 607, "PBEsol": 602, "RPBE": 607}, "methods'_range_as_%_of_their_mean": 0.9}, {"r²SCAN_wavenumber_cm⁻¹": 596, "degeneracy": 1, "lies": "in the gap between the host's phonon bands, from 577 to 623 cm⁻¹", "shares_of_its_kinetic_energy": {"N#4": 0.23, "N#3": 0.22, "B#1": 0.12, "N#5": 0.06}, "moves_for_a_longest_of_1": {"B#1": "0.37 -0.71 0.00", "N#2": "0.05 -0.23 0.01", "N#3": "0.75 0.60 -0.18", "N#4": "-0.88 -0.41 0.25", "N#5": "-0.27 0.45 -0.09", "N#7": "0.04 0.05 -0.16"}, "changes_of_bonds_with_those_moves": {"B#1–N#3": 1.28, "B#1–N#4": -1.23}, "isotopes_in_r²SCAN": [{"change": "¹⁰B in place of ¹¹B at B#1", "wavenumber_cm⁻¹": 600, "shift_cm⁻¹": 4.3}], "by_method_cm⁻¹": {"r²SCAN": 596, "HSE06": 610, "RPBE": 610}, "methods'_range_as_%_of_their_mean": 2.4}], "light_atoms_in_r²SCAN": [{"atom": "B#1", "neighbours_Å": {"N#2": 1.637, "N#3": 1.65, "N#4": 1.651, "N#5": 1.79}, "principal_axes": [{"axis": "-0.24 -0.15 0.96", "force_constant_eV/Å²": 18.0, "own_wavenumber_cm⁻¹": 667, "quartiles_cm⁻¹": [550, 660, 760]}, {"axis": "-0.51 0.86 0.01", "force_constant_eV/Å²": 16.7, "own_wavenumber_cm⁻¹": 643, "quartiles_cm⁻¹": [530, 600, 770]}, {"axis": "0.83 0.48 0.28", "force_constant_eV/Å²": 11.9, "own_wavenumber_cm⁻¹": 543, "quartiles_cm⁻¹": [380, 460, 690]}]}], "bonds_by_method_Å": {"mean from B#1 to N#2, N#3 and N#4": {"r²SCAN": 1.646, "HSE06": 1.644, "PBEsol": 1.64, "RPBE": 1.644}}, "host_crystal": {"primitive_cell_Å": ["3.1071 0.0000 0.0000", "-1.5536 2.6908 0.0000", "0.0000 0.0000 4.9789"], "supercell_matrices": {"72 sites": [[-3, -1, -1], [3, 1, -1], [0, -3, 1]]}}, "run_times": ["r²SCAN relaxation, force constants and local modes, in VASP, in the small cell (72 atoms): 3,015 s on 16 vCPUs (Intel Xeon).", "HSE06 relaxation and displacements, in VASP, in the small cell (72 atoms): 949 s on 16 vCPUs (Intel Xeon).", "PBEsol relaxation and displacements, in VASP, in the small cell (72 atoms): 178 s on 16 vCPUs (AMD EPYC).", "RPBE relaxation and displacements, in VASP, in the small cell (72 atoms): 189 s on 16 vCPUs (AMD EPYC).", "r²SCAN single point at another spin, in VASP, in the small cell (72 atoms): 94 s on 16 vCPUs (AMD EPYC)."]}